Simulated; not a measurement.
{"formula": "Li6OCl4", "space_group": "R-3c", "property": "orbital make-up of the electronic states", "method": {"name": "r²SCAN, with Löwdin's projections of the states", "program": "our DFT code", "known_error": "In our tests on 61 crystals, our DFT code and VASP agreed within 0.05 eV on a centre and 1 point on a share nine times in ten, but another choice of orbitals often changes a share by 10 to 60% of itself, and typically moves a centre by 0.1 eV, or by 0.3 for an early metal's d and 0.7 for a metal's p."}, "notes": ["Our DFT code projects the states on free atoms' orbitals, made orthogonal by Löwdin's method, and our own script averages over energy, so counts and shares are approximate.", "A shell's centre is the mean energy of the middle 80% of its filled states, over all its element's atoms, and its marks are the means around their 10% and 90% points. Its count includes its share of the bonds, so a formally empty shell has one too.", "What a shell has below the lowest energy that is counted, as in the 2s bands of N, O and F, is left out, so its count can be short.", "Energies are from the valence-band top, and states are counted down to −12 eV. A shell may have gaps between its marks, so its centre is a mean and needn't be a level. Weight in a distant band can pull a mark far out, and the centre too.", "The shares of the highest filled and the lowest empty state are means over any states that are degenerate with them. Those within 0.3 eV can differ, since a flatter band nearby can outweigh that state.", "The remaining notes are on the crystal's structure and ground state.", "The gap in r²SCAN is typically 20 to 30% too narrow, by our tests."], "caution": "Some of these results are doubtful; see the notes after them.", "values": {"filled_shells": {"O 2p": {"electrons_per_atom": 5.6, "centre_eV": -0.78, "lower_mark_eV": -2.4, "upper_mark_eV": -0.3}, "Cl 3p": {"electrons_per_atom": 5.7, "centre_eV": -2.82, "lower_mark_eV": -3.8, "upper_mark_eV": -1.7}}, "shares_within_0.3_eV_of_the_valence_band_top_percent": {"O 2p": 78, "Cl 3p": 20, "the rest": 3}, "shares_within_0.3_eV_of_the_conduction_band_bottom_percent": {"Cl 3p": 2, "the rest": 98}, "shares_of_the_highest_filled_state_percent": {"O 2p": 77, "Cl 3p": 21, "the rest": 2}, "shares_of_the_lowest_empty_state_percent": {"the rest": 100}}, "structure": {"cell": {"a": 9.797, "c": 12.017}, "sites": [["Li", "36f", 0.0339, 0.1701, 0.4075], ["O", "6b", 0, 0, 0], ["Cl", "6a", 0, 0, 0.25], ["Cl", "18e", 0.3534, 0, 0.25]], "relaxed_in": "r²SCAN", "starting_structure": "a guess, made by putting other elements into another crystal's structure, and relaxing or resizing it with learned potentials"}, "ground_state": {"method": "r²SCAN", "program": "our DFT code", "energy_above_hull_meV_per_atom": 48, "magnetic_order": "none"}, "notes_on_the_results": {"notes": ["The rest of the states lies in shells that aren't named, such as most elements' outer s, or in no orbital, as between the atoms. At the conduction-band bottom it is so large that the named shells are a poor description. Most metals' empty p shells aren't projected on, so their neighbours' counts and shares take in part of that weight."]}, "run_times": {"this_property": ["Our DFT code, r²SCAN single point with density of states (22 atoms, 4×4×4 k-mesh, 8×8×8 k-mesh for the density of states): 17 s on 16 vCPUs (Intel Xeon)."]}}